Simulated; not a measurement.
{"series": "Reactions of SnCl2 in the gas: insertion at Sn–Cl", "what_changes": "the other molecule", "about": "These values are gathered from the members' own records, and the series may have further members that aren't given here. A pair of members is compared in the methods that have both. The methods disagree on it if two put it in opposite orders, each by more than any stated margin, and it's otherwise too close to tell if one is within that margin. Signs are counted likewise. A percentage is null where the mean size is within the margin. Agreement between methods doesn't show that they're right.", "quantities": [{"quantity": "the reaction's enthalpy at 298 K, in kJ/mol", "methods_and_checks": ["Single points in def2-TZVPD in PySCF, on ωB97X-D3(BJ) structures (or in a few cases ωB97X-V's) that the learned potential OrbMol-v2 proposed, with harmonic thermal terms. Each is one reaction of free molecules in the gas, which was listed by rule, and the pair may react faster in another way. Against measurements on small molecules, ωB97M-V missed three of our five marks. Its reaction enthalpies are off by 7 kJ/mol on average (8%) in 27 cases with no transition metal, which passed, and by 20 (24%) in 14 with one, which missed. Its 16 rates of abstraction are off threefold on average, which passed. Its 12 other rates are off twentyfold, and their changes between like cases by 106%, which missed. The worst are its only two of transition metals: Ti(NMe2)4 with NH3 is ten million times too slow, for no known reason, and Fe(CO)4 with H2, which changes spin, 20,000 times too fast. Its 20 activation energies are off by 7 kJ/mol (42%), which missed. In that order CCSD(T), which lacks that Ti case, is off by 6%, 16%, elevenfold, eightfold and 21%. Four more cases have no calculated rate. Nearly all the rates are of silanes and germanes, and none is of Mo, W, Ru, Rh or Ir, nor of an exchange between centres, a silylation, an addition to an oxo or a transfer of O."], "members": [{"member": "SnCl2 + GeH2 → Sn(GeH2Cl)Cl", "note": "Its own record has doubts.", "ωB97M-V": -133.0, "PW6B95-D3(BJ)": -141.8, "PBE0-D3(BJ)": -153.3, "r²SCAN-D4": -157.0}, {"member": "SnCl2 + SiCl2 → Sn(SiCl3)Cl", "note": "Its own record has doubts.", "ωB97M-V": -97.5, "PW6B95-D3(BJ)": -104.7, "PBE0-D3(BJ)": -120.8, "r²SCAN-D4": -116.1}, {"member": "SnCl2 + SiF2 → Sn(SiClF2)Cl", "note": "Its own record has doubts.", "ωB97M-V": -82.6, "PW6B95-D3(BJ)": -92.0, "PBE0-D3(BJ)": -107.6, "r²SCAN-D4": -109.4}, {"member": "SnCl2 + SiHCl → Sn(SiHCl2)Cl", "note": "Its own record has doubts.", "ωB97M-V": -145.3, "PW6B95-D3(BJ)": -154.7, "PBE0-D3(BJ)": -168.6, "r²SCAN-D4": -167.9}], "agreement": {"margin": 4.0, "all methods": {"on_each_member's_sign": {"agree": 4, "disagree": 0}, "on_each_pair's_order": {"agree": 6, "disagree": 0}}, "PW6B95-D3(BJ) against ωB97M-V": {"on_each_member's_sign": {"agree": 4, "disagree": 0}, "on_each_pair's_order": {"agree": 6, "disagree": 0}, "mean_difference": -8.7, "mean_absolute_difference_as_percent_of_the_mean_size": 7.6, "mean_absolute_difference_in_changes_between_members_as_percent_of_their_mean_size": 3.2}, "PBE0-D3(BJ) against ωB97M-V": {"on_each_member's_sign": {"agree": 4, "disagree": 0}, "on_each_pair's_order": {"agree": 6, "disagree": 0}, "mean_difference": -23.0, "mean_absolute_difference_as_percent_of_the_mean_size": 20.0, "mean_absolute_difference_in_changes_between_members_as_percent_of_their_mean_size": 6.3}, "r²SCAN-D4 against ωB97M-V": {"on_each_member's_sign": {"agree": 4, "disagree": 0}, "on_each_pair's_order": {"agree": 6, "disagree": 0}, "mean_difference": -23.0, "mean_absolute_difference_as_percent_of_the_mean_size": 20.1, "mean_absolute_difference_in_changes_between_members_as_percent_of_their_mean_size": 11.6}}}]}